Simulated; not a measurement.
{"material": "C2/c SnNb₂O₆(100) on R-3c Ga₂O₃(01-12)", "family": "junctions of semiconductors and insulators", "design": {"substrate": "Ga2O3 R-3c", "film": "SnNb2O6", "fit": 1}, "method": "One abrupt interface between two stoichiometric slabs in vacuum, at 0 K, with the film strained to the substrate. Indices are on the axes of each space group's standard setting. Each crystal was relaxed beforehand in r²SCAN+rVV10 in VASP. The learned potential PET-MAD ranked its faces and endings, and with D3 chose the arrangement, and but for magnetic metals and some other magnets set the film's thinning and inner displacements and each slab's far face, which DFT holds as they are. r²SCAN+rVV10 in our DFT code (PAW, 480 eV, dipole correction) relaxed up to 6 Å on each side of the interface, and the same atoms of each slab alone, for up to three pairs of endings. The values are those of the pair with the highest work of separation less the cost of its two cuts, which is the potential's less what the bare slabs gain in DFT. Band edges are those of the unstrained bulk crystals in HSE06, plus any spin–orbit shift from r²SCAN in VASP, lined up by the atoms' potentials in each slab's middle, and followed to the interface along any field there.", "check_against_measurements": {"summary": "The valence offsets were compared with published measurements on 103 pairs, whatever face was measured, and the conduction offsets on 40, many of them derived from measured gaps. They were 0.91 and 0.93 eV off (root mean square). Half of the valence offsets were within 0.38 eV, but 19 missed by over 1 eV, and the worst by 3.9 eV. Sorted afterwards, those with a face that is said to be made neutral by a partly filled plane, or with a warning of a field, did no better than predicting no change, and those with a gap of over 6 eV were about 1.2 eV off. The work and the dipole are unchecked. About a fifth of the library was added after this comparison: most of its magnets, ordered alloys and semimetals, every crystal of over 24 atoms, and those with Pr, Nd or a noble gas.", "properties": {"valence offset": {"bar": "missed, with a mean error in a change of 0.92 eV, against a bar of 0.35 and 1.76 for predicting no change", "least_change_taken_as_resolved": "0.95 eV"}, "conduction offset": {"bar": "missed, with a mean error in a change of 0.70 eV, against a bar of 0.35 and 1.42 for predicting no change", "least_change_taken_as_resolved": "0.95 eV"}}}, "known_limit": "Our DFT code often warns that a k-mesh, which is shifted off Γ, lacks the crystal's symmetry. For 107 bulk crystals with that warning, the HSE06 gaps were within 0.1 eV of VASP's. Its effect on the slabs is untested.", "warnings": ["Nothing tests how far the two crystals would react in time, or whether this interface could be grown. Other faces, endings or oxygen contents can give very different values."], "caution": "Some of these results are doubtful; see the notes after them.", "substrate": {"formula": "Ga2O3", "space_group": "R-3c", "lattice_lengths_A": [4.985, 4.985, 13.421], "face": "(01-12)", "cells_in_the_ending": 1, "outer_planes_before_relaxing": "O₂, Ga₂ at 0.3 Å, O₂ at 1.1 Å, Ga₂ at 1.9 Å", "on_the_relaxed_bare_face": "each element's outermost atom lies at a depth of 0.0 Å for O and 0.4 Å for Ga", "hse06_gap_eV": 4.63, "r2scan_rvv10_gap_without_spin_orbit_coupling_eV": 3.53, "spin_orbit_coupling_included": true, "bare_ionisation_energy_eV": 8.14, "bare_electron_affinity_eV": 3.5}, "film": {"formula": "SnNb2O6", "space_group": "C2/c", "lattice_lengths_A": [17.081, 4.876, 5.55], "face": "(100)", "cells_in_the_ending": 1, "outer_planes_before_relaxing": "Sn, O₂ at 1.2 Å, O₂ at 2.4 Å, Nb₂ at 2.9 Å (the cut goes through a plane of Sn₂, and leaves it partly filled, with Sn)", "on_the_relaxed_bare_face": "each element's outermost atom lies at a depth of 0.0 Å for Sn, 0.7 Å for O and 2.3 Å for Nb", "note": "The lattice lengths are the unstrained crystal's, and the bare levels the strained film's.", "hse06_gap_eV": 2.48, "r2scan_rvv10_gap_without_spin_orbit_coupling_eV": 1.91, "spin_orbit_coupling_included": true, "bare_ionisation_energy_eV": 5.65, "bare_electron_affinity_eV": 3.17}, "fit": "1 cell of SnNb₂O₆(100) on 1 of Ga₂O₃(01-12), with [010] along [2-1-10], in 26.5 Å² and 104 atoms; the film is strained by +2.2% and −4.2% in the plane and +0.4% along its normal", "values": {"valence_offset_eV": 2.32, "conduction_offset_eV": 0.16, "work_of_separation_J_per_m2": 0.84, "shortest_distance_across_A": 2.21, "interface_dipole_eV": -0.17, "alignment": "staggered (type II), with the lower conduction edge in Ga₂O₃ and the higher valence edge in SnNb₂O₆"}, "standard_errors": {}, "definitions": {"valence_offset_eV": "The film's valence edge less the substrate's.", "conduction_offset_eV": "The film's conduction edge less the substrate's.", "work_of_separation_J_per_m2": "The energy to part the interface into two relaxed slabs, with the film still strained.", "shortest_distance_across_A": "The shortest distance between an atom of the substrate and one of the film.", "interface_dipole_eV": "How far joining raises the film's levels against the substrate's, from where a common vacuum level puts them."}, "search": ["the learned potential PET-MAD, with D3's dispersion, relaxed 32 placings, and has a work of separation of 0.80 J/m² for this one", "Ga₂O₃ ends, before relaxing and in one cell of its face, in O₂, Ga₂ at 0.3 Å, O₂ at 1.1 Å, Ga₂ at 1.9 Å", "SnNb₂O₆ ends, before relaxing and in one cell of its face, in Sn, O₂ at 1.2 Å, O₂ at 2.4 Å, Nb₂ at 2.9 Å (the cut goes through a plane of Sn₂, and leaves it partly filled, with Sn)"], "other_endings": [], "bonding": "shortest distance across 2.21 Å (Sn–O, the film's atom first); contacts within 1.17 times their covalent radii and 0.7 Å of both atoms' shortest: Sn–O 3.8 per nm² at 2.21 Å, Sn–Ga 3.8 per nm² at 2.71 Å", "structure": {"cell_A": [[4.985, 0.0, 0.0], [0.0, 5.32, 0.0], [0.0, 0.0, 57.6]], "symbols": "O O Ga Ga O O Ga Ga O O O O Ga Ga O O Ga Ga O O O O Ga Ga O O Ga Ga O O O O Ga Ga O O Ga Ga O O O O Ga Ga O O Ga Ga O O Sn O O O O Nb Nb O O O O Nb Nb O O O O Sn Sn O O O O Nb Nb O O O O Nb Nb O O O O Sn Sn O O O O Nb Nb O O O O Nb Nb O O O O Sn", "substrate_atoms": 50, "positions_from_the_learned_potential_A": [[0.73, 3.52, 7.28], [1.76, 0.87, 7.28], [2.32, 2.64, 7.71], [0.18, 5.3, 7.71], [4.03, 1.43, 8.27], [3.45, 4.09, 8.27], [4.94, 2.93, 9.08], [2.54, 0.27, 9.09], [1.71, 2.19, 9.52], [0.78, 4.85, 9.52], [3.26, 0.43, 10.87], [4.22, 3.09, 10.87], [0.0, 4.99, 11.24], [2.49, 2.33, 11.24], [1.51, 3.79, 12.0], [0.98, 1.13, 12.0], [2.49, 5.26, 12.76], [4.99, 2.6, 12.76], [4.23, 4.5, 13.1], [3.25, 1.84, 13.1], [0.76, 2.76, 14.53], [1.74, 0.1, 14.53], [2.49, 2.0, 14.86], [4.99, 4.66, 14.86], [4.01, 0.81, 15.63], [3.47, 3.47, 15.63], [4.99, 2.28, 16.39], [2.49, 4.94, 16.39], [1.74, 1.52, 16.73], [0.76, 4.18, 16.73], [3.25, 5.1, 18.16], [4.23, 2.44, 18.16], [4.99, 4.33, 18.5], [2.49, 1.67, 18.5], [1.51, 3.14, 19.26], [0.98, 0.48, 19.25], [2.49, 4.61, 20.0], [0.0, 1.95, 20.02], [4.22, 3.85, 20.38], [3.26, 1.19, 20.36], [0.74, 2.07, 21.78], [1.7, 4.78, 21.75], [2.5, 1.35, 22.1], [4.94, 4.01, 22.16], [3.98, 0.17, 22.95], [3.41, 2.84, 22.94], [0.1, 1.68, 23.68], [2.33, 4.29, 23.55], [1.77, 0.8, 24.0], [0.72, 3.47, 23.93], [2.96, 4.09, 50.32], [3.95, 0.58, 49.68], [4.78, 3.33, 49.57], [2.26, 2.56, 48.56], [1.79, 5.09, 48.55], [3.31, 1.1, 48.07], [0.61, 3.7, 47.99], [4.15, 4.66, 47.14], [4.86, 1.96, 47.16], [2.31, 0.91, 46.12], [1.66, 3.58, 46.07], [3.17, 4.48, 45.23], [0.82, 1.82, 45.23], [4.27, 3.08, 44.77], [4.7, 0.42, 44.77], [2.39, 4.91, 43.57], [1.6, 2.25, 43.57], [0.82, 4.06, 42.33], [3.17, 1.4, 42.33], [1.6, 0.55, 41.09], [2.39, 3.21, 41.09], [4.7, 2.37, 39.89], [4.27, 5.04, 39.89], [0.82, 0.97, 39.43], [3.17, 3.63, 39.43], [1.64, 4.5, 38.58], [2.35, 1.85, 38.58], [4.84, 0.8, 37.51], [4.14, 3.46, 37.51], [0.68, 4.34, 36.66], [3.31, 1.68, 36.66], [1.78, 2.93, 36.2], [2.21, 0.28, 36.2], [4.88, 4.77, 35.0], [4.09, 2.1, 35.0], [3.32, 3.91, 33.76], [0.68, 1.26, 33.76], [4.09, 0.41, 32.52], [4.88, 3.07, 32.52], [2.21, 2.23, 31.32], [1.78, 4.89, 31.32], [3.29, 0.82, 30.86], [0.66, 3.5, 30.85], [4.13, 4.36, 30.0], [4.85, 1.71, 30.05], [2.37, 0.66, 28.92], [1.62, 3.38, 28.94], [3.16, 4.22, 28.01], [0.81, 1.58, 28.15], [4.16, 2.72, 27.66], [4.77, 0.11, 27.7], [2.7, 4.7, 26.26], [1.6, 2.03, 26.54], [3.19, 1.28, 25.6]], "relaxed_positions_A": [[0.73, 3.52, 7.28], [1.76, 0.87, 7.28], [2.32, 2.64, 7.71], [0.18, 5.3, 7.71], [4.03, 1.43, 8.27], [3.45, 4.09, 8.27], [4.94, 2.93, 9.08], [2.54, 0.27, 9.09], [1.71, 2.19, 9.52], [0.78, 4.85, 9.52], [3.26, 0.43, 10.87], [4.22, 3.09, 10.87], [0.0, 4.99, 11.24], [2.49, 2.33, 11.24], [1.51, 3.79, 12.0], [0.98, 1.13, 12.0], [2.49, 5.26, 12.76], [4.99, 2.6, 12.76], [4.23, 4.5, 13.1], [3.25, 1.84, 13.1], [0.76, 2.76, 14.53], [1.74, 0.1, 14.53], [2.49, 2.0, 14.86], [4.99, 4.66, 14.86], [4.01, 0.81, 15.63], [3.47, 3.47, 15.63], [4.99, 2.28, 16.39], [2.49, 4.94, 16.39], [1.74, 1.52, 16.73], [0.76, 4.18, 16.73], [3.25, 5.1, 18.16], [4.23, 2.44, 18.16], [4.99, 4.33, 18.5], [2.49, 1.67, 18.5], [1.51, 3.14, 19.25], [0.98, 0.48, 19.24], [2.49, 4.61, 20.01], [0.0, 1.95, 20.02], [4.22, 3.85, 20.38], [3.25, 1.2, 20.36], [0.74, 2.07, 21.77], [1.7, 4.78, 21.74], [2.5, 1.36, 22.11], [4.94, 4.01, 22.16], [3.99, 0.17, 22.94], [3.42, 2.85, 22.93], [0.1, 1.69, 23.69], [2.34, 4.3, 23.54], [1.78, 0.81, 24.0], [0.73, 3.49, 23.92], [2.96, 4.09, 50.3], [3.96, 0.57, 49.66], [4.78, 3.32, 49.55], [2.26, 2.56, 48.54], [1.8, 5.08, 48.53], [3.32, 1.09, 48.05], [0.62, 3.7, 47.97], [4.15, 4.65, 47.12], [4.86, 1.96, 47.14], [2.31, 0.91, 46.1], [1.66, 3.57, 46.05], [3.18, 4.47, 45.21], [0.82, 1.81, 45.21], [4.27, 3.07, 44.75], [4.71, 0.41, 44.75], [2.39, 4.91, 43.55], [1.6, 2.24, 43.55], [0.83, 4.05, 42.31], [3.17, 1.4, 42.31], [1.6, 0.55, 41.07], [2.4, 3.2, 41.07], [4.71, 2.37, 39.87], [4.27, 5.03, 39.87], [0.82, 0.97, 39.41], [3.18, 3.63, 39.41], [1.65, 4.5, 38.56], [2.35, 1.84, 38.56], [4.84, 0.8, 37.49], [4.14, 3.46, 37.49], [0.68, 4.33, 36.64], [3.31, 1.67, 36.64], [1.78, 2.93, 36.18], [2.22, 0.27, 36.18], [4.89, 4.76, 34.98], [4.09, 2.1, 34.98], [3.32, 3.91, 33.74], [0.68, 1.25, 33.74], [4.09, 0.4, 32.5], [4.89, 3.06, 32.5], [2.21, 2.22, 31.3], [1.78, 4.89, 31.3], [3.29, 0.81, 30.85], [0.66, 3.49, 30.84], [4.13, 4.36, 29.96], [4.85, 1.71, 30.02], [2.37, 0.67, 28.9], [1.62, 3.38, 28.93], [3.16, 4.21, 28.01], [0.81, 1.57, 28.13], [4.17, 2.72, 27.62], [4.77, 0.12, 27.66], [2.68, 4.73, 26.27], [1.64, 2.07, 26.54], [3.21, 1.29, 25.61]], "largest_force_eV_per_A": 0.038}, "notes_on_the_results": {"warnings": ["The slab of SnNb₂O₆ carries a field, by which its levels are put 0.13 eV higher at the interface than in its middle. The values are less sure for that.", "SnNb₂O₆'s bare levels, and so the dipole, are those of its partly filled plane, and may be far from a real surface's. So may the line-up, where the crystals hardly bond."]}, "run_times": ["structure search with the learned potential PET-MAD and D3 (104 atoms): 183 s on 16 vCPUs (AMD EPYC).", "r²SCAN+rVV10 potentials and edges of a bulk crystal in our DFT code, 2 runs (10 to 18 atoms): 5 to 25 s each on 16 vCPUs (AMD EPYC, Intel Xeon).", "HSE06 band edges of a bulk crystal in our DFT code (10 atoms): 7 s on 16 vCPUs (AMD EPYC).", "HSE06 band edges of a bulk crystal in our DFT code (18 atoms): 12 s on 60 vCPUs (AMD EPYC).", "r²SCAN+rVV10 relaxation of a slab in our DFT code, 3 runs (50 to 104 atoms): 48 to 361 s each on 16 vCPUs (Intel Xeon).", "r²SCAN+rVV10 single point of a slab in our DFT code, 3 runs (50 to 104 atoms): 29 to 140 s each on 16 vCPUs (Intel Xeon)."]}